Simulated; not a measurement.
{"material": "P6₃/mmc MoS₂(0001) on R3m InSe(0001)", "family": "junctions of semiconductors and insulators", "design": {"substrate": "InSe R3m", "film": "MoS2", "fit": 1}, "method": "One abrupt interface between two stoichiometric slabs in vacuum, at 0 K, with the film strained to the substrate. Each crystal was relaxed beforehand in r²SCAN+rVV10 in VASP. The learned potential PET-MAD ranked its faces and endings, and with D3 chose the arrangement, and but for a ferromagnet set the film's thinning and inner displacements and each slab's far face, which DFT holds as they are. r²SCAN+rVV10 in our DFT code (PAW, 480 eV, dipole correction) relaxed up to 6 Å on each side of the interface, and the same atoms of each slab alone, for up to three pairs of endings. The values are those of the pair with the highest work of separation less what its two cuts cost in the potential. Band edges are those of the unstrained bulk crystals in HSE06, plus any spin–orbit shift from r²SCAN in VASP, lined up by the atoms' potentials in each slab's middle, and followed to the interface along any field there.", "check_against_measurements": {"summary": "The valence offsets were compared with published measurements on 103 pairs, whatever face was measured, and the conduction offsets on 40, many of them derived from measured gaps. They were 0.91 and 0.93 eV off (root mean square). Half of the valence offsets were within 0.38 eV, but 19 missed by over 1 eV, and the worst by 3.9 eV. Sorted afterwards, those with a face that is said to be made neutral by a partly filled plane, or with a warning of a field, did no better than predicting no change, and those with a gap of over 6 eV were about 1.2 eV off. The work and the dipole are unchecked. About a fifth of the library was added after this comparison: most of its magnets, ordered alloys and semimetals, every crystal of over 24 atoms, and those with Pr, Nd or a noble gas.", "properties": {"valence offset": {"bar": "missed, with a mean error in a change of 0.92 eV, against a bar of 0.35 and 1.76 for predicting no change", "least_change_taken_as_resolved": "0.95 eV"}, "conduction offset": {"bar": "missed, with a mean error in a change of 0.70 eV, against a bar of 0.35 and 1.42 for predicting no change", "least_change_taken_as_resolved": "0.95 eV"}}}, "known_limit": "Our DFT code often warns that a k-mesh, which is shifted off Γ, lacks the crystal's symmetry. For 107 bulk crystals with that warning, the HSE06 gaps were within 0.1 eV of VASP's. Its effect on the slabs is untested.", "warnings": ["Nothing tests whether the two crystals would react, or whether this interface could be grown. Other faces, endings or oxygen contents can give very different values."], "substrate": {"formula": "InSe", "space_group": "R3m", "lattice_lengths_A": [4.022, 4.022, 25.297], "face": "(0001)", "cells_in_the_ending": 1, "outer_planes_before_relaxing": "Se, In at 1.3 Å", "hse06_gap_eV": 1.12, "spin_orbit_coupling_included": true, "bare_ionisation_energy_eV": 5.68, "bare_electron_affinity_eV": 4.55}, "film": {"formula": "MoS2", "space_group": "P6_3/mmc", "lattice_lengths_A": [3.175, 3.175, 12.402], "face": "(0001)", "cells_in_the_ending": 1, "outer_planes_before_relaxing": "S, Mo at 1.6 Å", "hse06_gap_eV": 1.45, "spin_orbit_coupling_included": true, "bare_ionisation_energy_eV": 5.51, "bare_electron_affinity_eV": 4.07}, "fit": "7 cells of MoS₂(0001) on 4 of InSe(0001), with [1-540] along [1-210], in 56.0 Å² and 132 atoms; the film is strained by −4.2% and −4.2% in the plane and +2.6% along its normal", "values": {"valence_offset_eV": 0.16, "conduction_offset_eV": 0.48, "work_of_separation_J_per_m2": 0.27, "shortest_distance_across_A": 3.4, "interface_dipole_eV": -0.0, "alignment": "staggered (type II), with the lower conduction edge in InSe and the higher valence edge in MoS₂"}, "standard_errors": {}, "definitions": {"valence_offset_eV": "The film's valence edge less the substrate's.", "conduction_offset_eV": "The film's conduction edge less the substrate's.", "work_of_separation_J_per_m2": "The energy to part the interface into two relaxed slabs, with the film still strained.", "shortest_distance_across_A": "The shortest distance between an atom of the substrate and one of the film.", "interface_dipole_eV": "How far joining raises the film's levels against the substrate's, from where a common vacuum level puts them."}, "search": ["the learned potential PET-MAD, with D3's dispersion, relaxed 32 placings, and has a work of separation of 0.33 J/m² for this one", "InSe ends, before relaxing and in one cell of its face, in Se, In at 1.3 Å", "MoS₂ ends, before relaxing and in one cell of its face, in S, Mo at 1.6 Å"], "other_endings": [], "bonding": "shortest distance across 3.40 Å (S–Se, the film's atom first); contacts within 1.17 times their covalent radii and 0.7 Å of both atoms' shortest: none", "structure": {"cell_A": [[8.044, 0.0, 0.0], [-4.022, 6.966, 0.0], [0.0, 0.0, 61.44]], "symbols": "Se In In Se Se In In Se Se In In Se Se In In Se Se In In Se Se In In Se Se In In Se Se In In Se Se In In Se Se In In Se Se In In Se Se In In Se S Mo S S Mo S S Mo S S Mo S S Mo S S Mo S S Mo S S Mo S S Mo S S Mo S S Mo S S Mo S S Mo S S Mo S S Mo S S Mo S S Mo S S Mo S S Mo S S Mo S S Mo S S Mo S S Mo S S Mo S S Mo S S Mo S S Mo S S Mo S", "substrate_atoms": 48, "positions_from_the_learned_potential_A": [[2.02, 3.49, 6.95], [0.0, 2.33, 8.23], [-0.0, 2.32, 11.02], [4.02, 0.0, 12.29], [-0.0, 2.32, 15.4], [2.01, 1.16, 16.67], [2.01, 1.16, 19.45], [0.0, 2.32, 20.72], [2.01, 1.16, 23.83], [4.02, 6.97, 25.1], [6.03, 3.47, 27.89], [2.01, 1.16, 29.16], [4.03, 0.01, 6.95], [-2.01, 5.81, 8.23], [-2.01, 5.81, 11.02], [2.01, 3.48, 12.29], [-2.01, 5.81, 15.4], [0.0, 4.64, 16.67], [0.0, 4.64, 19.45], [-2.01, 5.81, 20.72], [-0.0, 4.64, 23.83], [6.03, 3.48, 25.1], [4.02, 6.96, 27.9], [-0.0, 4.64, 29.13], [-2.01, 3.49, 6.95], [4.03, 2.33, 8.23], [4.02, 2.32, 11.02], [8.04, 0.0, 12.29], [4.02, 2.32, 15.4], [6.03, 1.16, 16.67], [6.03, 1.16, 19.45], [4.02, 2.32, 20.72], [6.03, 1.16, 23.83], [4.02, 0.0, 25.1], [2.01, 3.47, 27.89], [6.03, 1.15, 29.16], [0.0, 0.01, 6.95], [2.02, 5.81, 8.23], [2.01, 5.81, 11.02], [6.03, 3.48, 12.29], [2.01, 5.81, 15.4], [4.02, 4.64, 16.67], [4.02, 4.64, 19.45], [2.01, 5.81, 20.72], [4.02, 4.64, 23.83], [2.01, 3.48, 25.1], [0.0, 6.96, 27.89], [4.02, 4.63, 29.16], [4.64, 5.29, 54.49], [5.21, 3.63, 52.89], [4.64, 5.29, 51.29], [5.22, 3.64, 48.25], [4.65, 5.3, 46.65], [5.22, 3.64, 45.05], [4.65, 5.29, 41.89], [5.22, 3.63, 40.29], [4.65, 5.29, 38.7], [5.21, 3.65, 35.67], [4.64, 5.3, 34.06], [5.23, 3.64, 32.46], [6.36, 0.32, 54.49], [2.91, 5.62, 52.89], [6.36, 0.32, 51.29], [2.92, 5.63, 48.25], [6.37, 0.32, 46.65], [2.92, 5.63, 45.05], [6.37, 0.32, 41.89], [2.92, 5.63, 40.29], [6.37, 0.32, 38.7], [2.92, 5.64, 35.67], [6.37, 0.33, 34.06], [2.92, 5.64, 32.47], [1.77, 4.3, 54.49], [2.34, 2.64, 52.89], [1.77, 4.3, 51.29], [2.35, 2.64, 48.25], [1.78, 4.3, 46.65], [2.35, 2.64, 45.05], [1.77, 4.3, 41.89], [2.35, 2.64, 40.29], [1.77, 4.3, 38.7], [2.35, 2.65, 35.67], [1.77, 4.31, 34.08], [2.34, 2.66, 32.47], [4.06, 2.31, 54.49], [4.64, 0.65, 52.89], [4.06, 2.31, 51.29], [4.65, 0.65, 48.25], [4.07, 2.31, 46.65], [4.65, 0.65, 45.05], [4.07, 2.31, 41.89], [4.65, 0.65, 40.29], [4.07, 2.31, 38.7], [4.64, 0.66, 35.67], [4.07, 2.32, 34.06], [4.64, 0.65, 32.47], [-0.53, 6.29, 54.49], [0.04, 4.63, 52.89], [-0.53, 6.29, 51.29], [0.05, 4.63, 48.25], [-0.52, 6.29, 46.65], [0.05, 4.63, 45.05], [-0.52, 6.29, 41.89], [0.05, 4.63, 40.29], [-0.52, 6.29, 38.7], [0.05, 4.64, 35.67], [-0.53, 6.3, 34.07], [0.05, 4.64, 32.49], [-1.11, 3.3, 54.49], [-0.53, 1.64, 52.89], [-1.11, 3.3, 51.29], [-0.52, 1.65, 48.25], [-1.1, 3.31, 46.65], [-0.52, 1.65, 45.05], [-1.1, 3.3, 41.89], [-0.52, 1.64, 40.29], [-1.1, 3.3, 38.7], [-0.53, 1.65, 35.67], [-1.1, 3.31, 34.07], [-0.52, 1.66, 32.47], [1.19, 1.31, 54.49], [-2.26, 6.62, 52.89], [1.19, 1.31, 51.29], [-2.25, 6.62, 48.25], [1.2, 1.32, 46.65], [-2.25, 6.62, 45.05], [1.2, 1.31, 41.89], [-2.25, 6.62, 40.29], [1.2, 1.31, 38.7], [-2.26, 6.63, 35.67], [1.2, 1.32, 34.07], [-2.25, 6.62, 32.47]], "relaxed_positions_A": [[2.02, 3.49, 6.95], [0.0, 2.33, 8.23], [0.0, 2.32, 11.02], [4.02, 0.0, 12.29], [0.0, 2.32, 15.4], [2.01, 1.16, 16.67], [2.01, 1.16, 19.45], [0.0, 2.32, 20.72], [2.01, 1.16, 23.83], [4.02, 6.97, 25.09], [6.02, 3.47, 27.87], [2.01, 1.16, 29.15], [4.03, 0.01, 6.95], [-2.01, 5.81, 8.23], [-2.01, 5.81, 11.02], [2.01, 3.48, 12.29], [-2.01, 5.81, 15.4], [0.0, 4.64, 16.67], [0.0, 4.64, 19.45], [-2.01, 5.81, 20.72], [0.0, 4.64, 23.83], [6.03, 3.48, 25.09], [4.02, 6.96, 27.88], [-0.0, 4.64, 29.1], [-2.01, 3.49, 6.95], [4.03, 2.33, 8.23], [4.02, 2.32, 11.02], [8.04, 0.0, 12.29], [4.02, 2.32, 15.4], [6.03, 1.16, 16.67], [6.03, 1.16, 19.45], [4.02, 2.32, 20.72], [6.03, 1.16, 23.83], [4.02, 0.0, 25.09], [2.02, 3.48, 27.87], [6.03, 1.15, 29.15], [0.0, 0.01, 6.95], [2.02, 5.81, 8.23], [2.01, 5.81, 11.02], [6.03, 3.48, 12.29], [2.01, 5.81, 15.4], [4.02, 4.64, 16.67], [4.02, 4.64, 19.45], [2.01, 5.81, 20.72], [4.02, 4.64, 23.83], [2.01, 3.48, 25.09], [-0.0, 6.97, 27.87], [4.03, 4.64, 29.15], [4.63, 5.31, 54.65], [5.21, 3.65, 53.05], [4.63, 5.31, 51.45], [5.22, 3.66, 48.41], [4.64, 5.31, 46.82], [5.22, 3.66, 45.22], [4.64, 5.31, 42.06], [5.22, 3.65, 40.46], [4.64, 5.31, 38.86], [5.22, 3.64, 35.68], [4.64, 5.3, 34.08], [5.23, 3.64, 32.48], [6.36, 0.33, 54.65], [2.91, 5.64, 53.05], [6.36, 0.33, 51.45], [2.92, 5.65, 48.41], [6.37, 0.34, 46.82], [2.92, 5.65, 45.22], [6.37, 0.34, 42.06], [2.92, 5.64, 40.46], [6.36, 0.34, 38.86], [2.92, 5.64, 35.68], [6.37, 0.33, 34.08], [2.91, 5.64, 32.48], [1.76, 4.32, 54.65], [2.33, 2.65, 53.05], [1.76, 4.31, 51.45], [2.34, 2.66, 48.41], [1.77, 4.32, 46.82], [2.34, 2.66, 45.22], [1.77, 4.32, 42.06], [2.34, 2.66, 40.46], [1.77, 4.32, 38.86], [2.35, 2.65, 35.68], [1.77, 4.31, 34.09], [2.35, 2.66, 32.48], [4.06, 2.32, 54.65], [4.63, 0.66, 53.05], [4.06, 2.32, 51.45], [4.64, 0.67, 48.41], [4.07, 2.33, 46.82], [4.64, 0.67, 45.22], [4.07, 2.33, 42.06], [4.64, 0.67, 40.46], [4.07, 2.33, 38.86], [4.64, 0.66, 35.68], [4.07, 2.32, 34.08], [4.64, 0.65, 32.48], [-0.54, 6.31, 54.65], [0.04, 4.64, 53.05], [-0.54, 6.31, 51.45], [0.05, 4.65, 48.41], [-0.53, 6.31, 46.82], [0.04, 4.65, 45.22], [-0.53, 6.31, 42.06], [0.04, 4.65, 40.46], [-0.53, 6.31, 38.86], [0.05, 4.64, 35.7], [-0.53, 6.3, 34.09], [0.05, 4.64, 32.51], [-1.11, 3.32, 54.65], [-0.54, 1.66, 53.05], [-1.11, 3.32, 51.45], [-0.53, 1.67, 48.41], [-1.1, 3.32, 46.82], [-0.53, 1.67, 45.22], [-1.1, 3.32, 42.06], [-0.53, 1.66, 40.46], [-1.1, 3.32, 38.86], [-0.52, 1.65, 35.68], [-1.1, 3.31, 34.09], [-0.52, 1.66, 32.48], [1.19, 1.33, 54.65], [-2.26, 6.64, 53.05], [1.18, 1.33, 51.45], [-2.25, 6.64, 48.41], [1.19, 1.33, 46.82], [-2.25, 6.64, 45.22], [1.19, 1.33, 42.06], [-2.25, 6.64, 40.46], [1.19, 1.33, 38.86], [-2.26, 6.63, 35.68], [1.2, 1.32, 34.08], [-2.25, 6.62, 32.48]], "largest_force_eV_per_A": 0.037}, "notes_on_the_results": {"warnings": ["In the slab of MoS₂, the elements' potentials have shifted from the bulk's by amounts that differ by 0.27 eV, and their mean places its edges."]}, "run_times": ["structure search with the learned potential PET-MAD and D3 (132 atoms): 107 s on 16 vCPUs (Intel Xeon).", "r²SCAN+rVV10 potentials and edges of a bulk crystal in our DFT code, 2 runs (4 to 6 atoms): 5 to 8 s each on 16 vCPUs (Intel Xeon).", "HSE06 band edges of a bulk crystal in our DFT code, 2 runs (4 to 6 atoms): 6 to 13 s each on 16 vCPUs (AMD EPYC).", "r²SCAN+rVV10 relaxation of a slab in our DFT code, 3 runs (48 to 132 atoms): 21 to 262 s each on 16 vCPUs (AMD EPYC, Intel Xeon).", "r²SCAN+rVV10 single point of a slab in our DFT code, 3 runs (48 to 132 atoms): 43 to 226 s each on 16 vCPUs (AMD EPYC)."]}